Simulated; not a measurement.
{"material": "amorphous Si₈₇Sc₁₃ oxide", "family": "silicate, aluminate and oxynitride glasses", "design": {"Al": 0, "Mg": 0, "Sr": 0, "La": 0, "Y": 0, "Sc": 13, "Ta": 0, "Ti": 0, "nitrogen": 0}, "nominal_atomic_percent": {"Si": 29.64, "Sc": 4.43, "O": 65.93}, "method": "One small cell of this glass, which a learned potential quenched from the melt. r²SCAN in the DFT code relaxed the atoms without spin, in a cell whose volume the potential had set, and HSE06 was run on the result. A gap lies between a cell's highest filled and lowest empty levels at Γ, so tail and defect states count. The formation energy is from the elements' crystals and O₂ and N₂ molecules, with no correction. The quench is many orders of magnitude faster than any real melt's, and the glass has no hydrogen or pores, so a deposited film may be denser or lighter. This composition may crystallise or unmix when it is really melted.", "check_against_measurements": "None of these values has been checked against measurements.", "atoms_in_the_cell": {"O": 54, "Sc": 4, "Si": 24}, "shows_crystalline_order": false, "formation_energy_ev_per_atom": -3.001, "r2scan_gap_ev": 3.988, "hse06_gap_ev": 5.377, "relaxation": {"converged": true, "steps": 6, "energy_change_ev": -0.112, "largest_force_left_ev_per_angstrom": 0.035}, "structure_from_the_learned_potential": {"cubic_cell_side_angstrom": 10.691, "positions_angstrom": {"O": [[9.182, 9.725, 4.53], [7.674, 3.822, 8.662], [6.678, 8.967, 9.506], [4.972, 10.364, 8.175], [2.612, 4.556, 1.667], [4.216, 1.368, 6.237], [6.656, 2.833, 4.04], [9.643, 2.314, 7.791], [9.883, 7.862, 2.777], [0.126, 9.973, 1.429], [4.729, 10.158, 3.015], [5.794, 10.162, 5.578], [4.054, 8.216, 9.413], [2.984, 4.227, 9.755], [2.559, 6.661, 0.322], [5.233, 7.869, 4.155], [0.572, 4.99, 6.048], [2.237, 9.928, 7.492], [0.938, 9.97, 5.197], [4.908, 10.305, 0.254], [8.483, 9.062, 0.688], [3.218, 1.185, 1.623], [9.275, 8.254, 9.046], [7.73, 7.618, 4.207], [10.414, 4.46, 2.194], [2.691, 2.79, 4.496], [3.242, 3.579, 7.163], [3.389, 9.347, 5.171], [8.536, 4.121, 5.397], [2.89, 1.638, 8.983], [10.184, 1.564, 4.937], [6.452, 6.571, 2.14], [8.663, 0.116, 9.306], [0.558, 0.619, 9.01], [1.38, 6.32, 3.876], [9.777, 10.519, 6.949], [5.984, 1.413, 1.879], [10.501, 7.349, 0.499], [2.157, 9.393, 10.601], [0.524, 2.146, 1.471], [10.043, 7.256, 5.327], [5.184, 3.055, 8.857], [8.537, 2.4, 2.134], [6.161, 3.856, 6.49], [6.304, 5.426, 4.485], [9.394, 3.496, 10.634], [6.648, 1.487, 7.34], [1.731, 7.573, 6.197], [4.903, 5.464, 0.347], [1.212, 7.453, 9.039], [1.658, 1.675, 6.699], [9.745, 5.668, 9.219], [6.451, 3.936, 1.701], [7.569, 5.517, 10.654]], "Sc": [[0.909, 6.013, 2.073], [2.206, 2.765, 2.57], [10.164, 3.268, 6.071], [1.406, 0.388, 0.492]], "Si": [[9.908, 8.68, 1.366], [6.414, 6.848, 3.749], [8.597, 4.603, 9.754], [0.795, 6.448, 5.398], [2.507, 7.983, 9.955], [9.862, 3.115, 1.464], [4.705, 0.412, 1.682], [10.37, 7.146, 9.521], [2.995, 2.422, 6.022], [4.821, 9.409, 4.462], [5.124, 9.475, 9.538], [5.445, 0.475, 6.836], [10.181, 0.027, 5.365], [9.23, 8.132, 4.271], [3.328, 5.192, 0.331], [8.235, 9.298, 9.773], [6.365, 5.388, 1.043], [3.574, 3.144, 8.697], [6.975, 4.068, 5.091], [2.053, 9.149, 6.028], [6.942, 2.598, 2.455], [9.723, 0.793, 8.249], [1.888, 0.733, 8.019], [6.484, 3.055, 7.854]]}}, "structure_relaxed_by_dft": {"cubic_cell_side_angstrom": 10.691, "positions_angstrom": {"O": [[9.193, 9.741, 4.52], [7.668, 3.82, 8.683], [6.658, 8.969, 9.495], [4.97, 10.387, 8.171], [2.596, 4.526, 1.643], [4.2, 1.384, 6.25], [6.645, 2.839, 4.062], [9.645, 2.282, 7.783], [9.88, 7.857, 2.774], [0.035, 9.988, 1.421], [4.735, 10.177, 3.017], [5.813, 10.193, 5.572], [4.03, 8.243, 9.407], [2.995, 4.219, 9.743], [2.577, 6.64, 0.304], [5.259, 7.892, 4.149], [0.611, 4.988, 6.017], [2.224, 9.942, 7.479], [0.953, 9.962, 5.161], [4.896, 10.322, 0.256], [8.447, 9.016, 0.678], [3.206, 1.189, 1.633], [9.26, 8.22, 9.045], [7.757, 7.612, 4.219], [10.459, 4.407, 2.26], [2.676, 2.772, 4.479], [3.212, 3.594, 7.136], [3.414, 9.36, 5.178], [8.537, 4.127, 5.392], [2.897, 1.646, 8.951], [10.188, 1.57, 4.944], [6.459, 6.603, 2.135], [8.678, 0.077, 9.296], [0.568, 0.618, 9.025], [1.394, 6.348, 3.851], [9.832, 10.49, 6.944], [5.962, 1.459, 1.88], [10.504, 7.343, 0.5], [2.132, 9.355, 10.652], [0.519, 2.117, 1.457], [10.083, 7.271, 5.315], [5.177, 3.07, 8.832], [8.549, 2.387, 2.2], [6.165, 3.888, 6.497], [6.319, 5.429, 4.46], [9.359, 3.515, 0.011], [6.645, 1.501, 7.334], [1.764, 7.571, 6.182], [4.91, 5.434, 0.373], [1.201, 7.445, 9.035], [1.63, 1.68, 6.685], [9.756, 5.641, 9.234], [6.525, 3.965, 1.728], [7.569, 5.552, 10.652]], "Sc": [[0.894, 5.994, 2.09], [2.19, 2.748, 2.567], [10.148, 3.269, 6.064], [1.34, 0.343, 0.496]], "Si": [[9.87, 8.654, 1.363], [6.436, 6.862, 3.746], [8.582, 4.602, 9.781], [0.821, 6.446, 5.389], [2.495, 7.972, 9.957], [9.86, 3.092, 1.51], [4.706, 0.429, 1.688], [10.361, 7.128, 9.528], [2.964, 2.42, 6.013], [4.844, 9.424, 4.466], [5.11, 9.498, 9.53], [5.442, 0.497, 6.825], [10.204, 0.03, 5.355], [9.25, 8.146, 4.277], [3.334, 5.168, 0.33], [8.223, 9.267, 9.769], [6.38, 5.404, 1.056], [3.574, 3.154, 8.66], [6.978, 4.081, 5.097], [2.061, 9.155, 6.013], [6.95, 2.609, 2.488], [9.728, 0.765, 8.237], [1.878, 0.749, 8.002], [6.484, 3.07, 7.847]]}}, "run_times": ["a learned potential's quench at 7 K/ps in LAMMPS, 4 melts to a run, 4 runs (399 to 402 atoms): 4,146 to 4,238 s each on 4 vCPUs (AMD EPYC).", "a learned potential's quench of 6 small cells in LAMMPS (82 atoms): 272 s on 4 vCPUs (AMD EPYC).", "r²SCAN relaxation, 6 runs (80 to 82 atoms): 15 to 47 s each on 16 vCPUs (AMD EPYC).", "r²SCAN single point, 6 runs (80 to 82 atoms): 7 to 16 s each on 16 vCPUs (AMD EPYC, Intel Xeon).", "HSE06 single point, 6 runs (80 to 82 atoms): 12 to 45 s each on 16 vCPUs (AMD EPYC, Intel Xeon)."]}